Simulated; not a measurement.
{"material": "R-3 NiTiO₃(0001) on F-43m InAs(111)A", "family": "junctions of semiconductors and insulators", "design": {"substrate": "InAs", "film": "NiTiO3", "fit": 1}, "method": "One abrupt interface between two stoichiometric slabs in vacuum, at 0 K, with the film strained to the substrate. Indices are on the axes of each space group's standard setting. Each crystal was relaxed beforehand in r²SCAN+rVV10 in VASP. The learned potential PET-MAD ranked its faces and endings, and with D3 chose the arrangement, and but for magnetic metals and some other magnets set the film's thinning and inner displacements and each slab's far face, which DFT holds as they are. r²SCAN+rVV10 in our DFT code (PAW, 480 eV, dipole correction) relaxed up to 6 Å on each side of the interface, and the same atoms of each slab alone, for up to three pairs of endings. The values are those of the pair with the highest work of separation less the cost of its two cuts, which is the potential's less what the bare slabs gain in DFT. Band edges are those of the unstrained bulk crystals in HSE06, plus any spin–orbit shift from r²SCAN in VASP, lined up by the atoms' potentials in each slab's middle, and followed to the interface along any field there.", "check_against_measurements": {"summary": "The valence offsets were compared with published measurements on 103 pairs, whatever face was measured, and the conduction offsets on 40, many of them derived from measured gaps. They were 0.91 and 0.93 eV off (root mean square). Half of the valence offsets were within 0.38 eV, but 19 missed by over 1 eV, and the worst by 3.9 eV. Sorted afterwards, those with a face that is said to be made neutral by a partly filled plane, or with a warning of a field, did no better than predicting no change, and those with a gap of over 6 eV were about 1.2 eV off. The work and the dipole are unchecked. About a fifth of the library was added after this comparison: most of its magnets, ordered alloys and semimetals, every crystal of over 24 atoms, and those with Pr, Nd or a noble gas.", "properties": {"valence offset": {"bar": "missed, with a mean error in a change of 0.92 eV, against a bar of 0.35 and 1.76 for predicting no change", "least_change_taken_as_resolved": "0.95 eV"}, "conduction offset": {"bar": "missed, with a mean error in a change of 0.70 eV, against a bar of 0.35 and 1.42 for predicting no change", "least_change_taken_as_resolved": "0.95 eV"}}}, "known_limit": "Our DFT code often warns that a k-mesh, which is shifted off Γ, lacks the crystal's symmetry. For 107 bulk crystals with that warning, the HSE06 gaps were within 0.1 eV of VASP's. Its effect on the slabs is untested.", "warnings": ["HSE06 can miss a magnet's gap by over 1 eV. It makes those of iron(III)'s and chromium(III)'s oxides too wide, and those of manganese(II)'s compounds too narrow.", "Nothing tests how far the two crystals would react in time, or whether this interface could be grown. Other faces, endings or oxygen contents can give very different values."], "caution": "Some of these results are doubtful; see the notes after them.", "substrate": {"formula": "InAs", "space_group": "F-43m", "lattice_lengths_A": [6.088, 6.088, 6.088], "face": "(111)A", "cells_in_the_ending": 4, "outer_planes_before_relaxing": "In₃, As₄ at 0.9 Å", "on_the_relaxed_bare_face": "each element's outermost atom lies at a depth of 0.0 Å for In and 0.1 Å for As", "hse06_gap_eV": 0.29, "r2scan_rvv10_gap_without_spin_orbit_coupling_eV": 0.12, "spin_orbit_coupling_included": true, "bare_ionisation_energy_eV": 4.5, "bare_electron_affinity_eV": 4.21}, "film": {"formula": "NiTiO3", "space_group": "R-3", "lattice_lengths_A": [5.018, 5.018, 13.658], "face": "(0001)", "cells_in_the_ending": 1, "outer_planes_before_relaxing": "Ni, O₃ at 0.9 Å, Ti at 1.7 Å, Ti at 2.4 Å", "on_the_relaxed_bare_face": "each element's outermost atom lies at a depth of 0.0 Å for Ni, 0.5 Å for O and 1.3 Å for Ti", "note": "The lattice lengths are the unstrained crystal's, and the bare levels the strained film's.", "hse06_gap_eV": 4.17, "r2scan_rvv10_gap_without_spin_orbit_coupling_eV": 2.34, "spin_orbit_coupling_included": false, "bare_ionisation_energy_eV": 6.44, "bare_electron_affinity_eV": 2.27}, "fit": "3 cells of NiTiO₃(0001) on 4 of InAs(111)A, with [01-10] along [10-1], in 64.2 Å² and 176 atoms; the film is strained by −0.9% and −0.9% in the plane and +1.0% along its normal", "values": {"valence_offset_eV": -2.59, "conduction_offset_eV": 1.29, "work_of_separation_J_per_m2": 1.14, "shortest_distance_across_A": 2.26, "interface_dipole_eV": -0.65, "alignment": "straddling (type I), with the lower conduction edge in InAs and the higher valence edge in InAs"}, "standard_errors": {}, "definitions": {"valence_offset_eV": "The film's valence edge less the substrate's.", "conduction_offset_eV": "The film's conduction edge less the substrate's.", "work_of_separation_J_per_m2": "The energy to part the interface into two relaxed slabs, with the film still strained.", "shortest_distance_across_A": "The shortest distance between an atom of the substrate and one of the film.", "interface_dipole_eV": "How far joining raises the film's levels against the substrate's, from where a common vacuum level puts them."}, "search": ["the learned potential PET-MAD, with D3's dispersion, relaxed 32 placings of 2 pairs of endings, and has a work of separation of 1.04 J/m² for this one", "InAs(111)A is made neutral by a partly filled outer plane, and ends, before relaxing and in 4 cells of its face, in In₃, As₄ at 0.9 Å", "NiTiO₃ ends, before relaxing and in one cell of its face, in Ni, O₃ at 0.9 Å, Ti at 1.7 Å, Ti at 2.4 Å", "the potential has no spin, and was given Mg in place of Ni"], "other_endings": ["in the same DFT with InAs ending in As, In₄ at 2.6 Å, which ranks 0.81 J/m² behind: valence offset −1.63 eV, conduction offset +2.25 eV, dipole −0.42 eV and work of separation 0.48 J/m², with a bare ionisation energy of 5.23 eV for InAs and O–As nearest across (its joined cell's furthest atom, of As, moved 2.19 Å; less sure, for a rearranged joined cell and a rearranged bare slab)"], "bonding": "shortest distance across 2.26 Å (O–In, the film's atom first); contacts within 1.17 times their covalent radii and 0.7 Å of both atoms' shortest: O–In 4.7 per nm² at 2.26 Å, Ni–As 6.2 per nm² at 2.26–2.83 Å", "magnetism": ["bulk NiTiO₃ is antiferromagnetic, with 1.6 µB on Ni, which came lowest from 8 collinear starts in VASP's r²SCAN before it was relaxed, by 3 meV for each magnetic atom; longer and non-collinear orders weren't tried, and the real crystal's may differ", "in our DFT code's spheres, which differ from VASP's, its magnetic atoms nearest the interface have 1.4 to 1.5 µB on Ni, against 1.5 µB on Ni at the bare face; inside the slab they have 1.6 µB on Ni", "NiTiO₃'s cells are counted as magnetic ones, and its slab's moments needn't cancel", "with spins started as in the bulk, the joined cell has 0.0 µB, and its parts 0.0"], "moments_of_the_structures_atoms_bohr_magnetons": [0.0, 0.0, 0.0, 0.0, 0.0, 0.0, 0.0, -0.0, 0.0, 0.0, 0.0, 0.0, 0.0, 0.0, 0.0, 0.0, 0.0, 0.0, 0.0, 0.0, 0.0, 0.0, 0.0, 0.0, 0.0, 0.0, 0.0, 0.0, 0.0, 0.0, 0.0, 0.0, 0.0, 0.0, 0.0, 0.0, 0.0, 0.0, 0.0, 0.0, 0.0, 0.01, 0.0, 0.0, 0.0, 0.0, -0.0, 0.0, 0.0, 0.03, 0.09, 0.03, 0.03, 0.0, 0.0, 0.0, 1.53, 0.08, 0.08, 0.08, 0.01, -0.04, -0.07, -0.07, -0.07, -1.62, -1.64, -0.07, -0.07, -0.07, -0.04, 0.04, 0.07, 0.07, 0.07, 1.62, 1.62, 0.07, 0.07, 0.07, 0.04, -0.04, -0.07, -0.07, -0.07, -1.62, -1.61, -0.02, -0.08, -0.07, -0.03, 0.0, 0.03, 0.05, 0.04, 1.41, 1.53, 0.08, 0.08, 0.08, 0.01, -0.04, -0.07, -0.07, -0.07, -1.62, -1.64, -0.07, -0.07, -0.07, -0.04, 0.04, 0.07, 0.07, 0.07, 1.63, 1.62, 0.07, 0.07, 0.07, 0.04, -0.04, -0.07, -0.07, -0.07, -1.62, -1.61, -0.08, -0.07, -0.02, -0.03, 0.0, 0.05, 0.04, 0.03, 1.54, 1.53, 0.08, 0.08, 0.08, 0.01, -0.04, -0.07, -0.07, -0.07, -1.62, -1.64, -0.07, -0.07, -0.07, -0.04, 0.04, 0.07, 0.07, 0.07, 1.63, 1.62, 0.07, 0.07, 0.07, 0.04, -0.04, -0.07, -0.07, -0.07, -1.62, -1.59, -0.07, -0.02, -0.08, -0.03, 0.0, 0.04, 0.03, 0.05, 1.58], "structure": {"cell_A": [[8.609, 0.0, 0.0], [-4.305, 7.456, 0.0], [0.0, 0.0, 56.0]], "symbols": "In As As As As In In In In As As As As In In In In As As As As In In In In As As As As In In In In As As As As In In In In As As As As In In In In As As As As In In In Ni O O O Ti Ti O O O Ni Ni O O O Ti Ti O O O Ni Ni O O O Ti Ti O O O Ni Ni O O O Ti Ti O O O Ni Ni O O O Ti Ti O O O Ni Ni O O O Ti Ti O O O Ni Ni O O O Ti Ti O O O Ni Ni O O O Ti Ti O O O Ni Ni O O O Ti Ti O O O Ni Ni O O O Ti Ti O O O Ni Ni O O O Ti Ti O O O Ni Ni O O O Ti Ti O O O Ni", "substrate_atoms": 56, "positions_from_the_learned_potential_A": [[0.0, 7.45, 6.97], [2.04, 6.27, 8.48], [4.3, 2.35, 8.48], [-2.03, 6.27, 8.48], [-0.0, 2.48, 8.0], [0.0, 0.14, 9.18], [-2.02, 3.65, 9.18], [0.01, 7.45, 9.82], [2.02, 3.65, 9.18], [4.31, 7.45, 11.88], [6.46, 3.73, 11.88], [4.3, 0.0, 12.31], [2.16, 3.73, 11.88], [2.15, 1.24, 12.84], [-0.0, 4.97, 12.84], [6.46, 1.24, 12.84], [4.3, 4.97, 12.84], [2.15, 1.24, 15.47], [-0.0, 4.97, 15.47], [6.46, 1.24, 15.47], [4.3, 4.97, 15.47], [4.3, 2.49, 16.35], [2.15, 6.21, 16.35], [0.0, 2.49, 16.35], [-2.15, 6.21, 16.35], [4.3, 2.49, 18.99], [2.15, 6.21, 18.99], [0.0, 2.49, 18.99], [-2.15, 6.21, 18.99], [-2.15, 3.73, 19.87], [4.3, 7.46, 19.87], [2.15, 3.73, 19.87], [-0.0, 7.46, 19.87], [-2.15, 3.73, 22.5], [4.3, 7.46, 22.5], [2.15, 3.73, 22.5], [-0.0, 7.46, 22.5], [0.0, 4.97, 23.38], [2.15, 1.24, 23.38], [4.3, 4.97, 23.38], [6.46, 1.24, 23.38], [-0.0, 4.98, 26.03], [2.13, 1.26, 26.0], [4.32, 5.0, 26.0], [6.46, 1.22, 26.0], [2.16, 6.2, 26.92], [4.31, 2.49, 26.77], [-2.15, 6.24, 26.92], [-0.03, 2.49, 26.92], [2.44, 6.3, 29.53], [4.3, 2.5, 29.44], [-2.38, 6.44, 29.53], [-0.08, 2.2, 29.53], [-1.99, 3.92, 30.06], [0.07, 7.24, 30.06], [1.92, 3.78, 30.06], [4.3, 2.49, 49.03], [1.61, 5.85, 48.62], [4.25, 0.66, 48.62], [7.04, 0.97, 48.62], [5.74, 0.01, 47.77], [2.87, 0.01, 47.27], [2.73, 6.63, 46.39], [0.06, 6.76, 46.39], [5.81, 1.55, 46.39], [4.3, 2.49, 45.44], [5.74, 0.01, 44.9], [3.05, 3.34, 43.97], [5.66, 3.15, 43.97], [4.19, 0.99, 43.97], [-1.44, 2.49, 43.12], [4.3, 2.49, 42.55], [4.12, 4.13, 41.7], [5.81, 1.84, 41.7], [2.98, 1.52, 41.7], [5.74, 0.01, 40.78], [2.87, 0.01, 40.29], [4.49, 0.86, 39.37], [7.1, 0.67, 39.37], [1.32, 5.96, 39.37], [4.3, 2.49, 38.52], [5.74, 0.01, 37.95], [5.55, 1.65, 37.1], [2.94, 1.84, 37.1], [4.41, 4.0, 37.1], [7.15, 2.5, 36.2], [4.3, 2.49, 35.62], [1.44, 5.75, 34.54], [4.23, 0.69, 34.68], [7.08, 0.98, 34.73], [5.75, 0.07, 33.78], [-1.5, 7.46, 33.3], [2.8, 6.68, 32.56], [0.01, 6.83, 32.35], [5.85, 1.53, 32.49], [4.3, 2.49, 31.96], [-0.0, 0.01, 49.03], [5.92, 3.37, 48.62], [4.25, 5.63, 48.62], [-1.57, 5.94, 48.62], [-2.87, 4.98, 47.77], [2.87, 4.98, 47.27], [-1.57, 4.15, 46.39], [4.37, 4.27, 46.39], [-2.8, 6.52, 46.39], [-0.0, 0.01, 45.44], [-2.87, 4.98, 44.9], [7.36, 0.86, 43.97], [1.36, 0.67, 43.97], [4.19, 5.96, 43.97], [2.87, 0.01, 43.12], [-0.0, 0.01, 42.55], [-0.19, 1.65, 41.7], [-2.8, 6.81, 41.7], [2.98, 6.49, 41.7], [-2.87, 4.98, 40.78], [2.87, 4.98, 40.29], [4.49, 5.83, 39.37], [-1.51, 5.64, 39.37], [5.63, 3.47, 39.37], [-0.0, 0.01, 38.52], [-2.87, 4.98, 37.95], [-3.06, 6.62, 37.1], [2.94, 6.81, 37.1], [0.11, 1.52, 37.1], [2.88, 0.03, 36.2], [-0.0, 0.01, 35.63], [5.9, 3.33, 34.68], [4.23, 5.66, 34.73], [-1.39, 5.84, 34.54], [5.68, 4.96, 33.78], [2.89, 5.04, 33.3], [-1.61, 4.07, 32.36], [4.37, 4.32, 32.49], [-2.87, 6.56, 32.56], [-0.0, 0.01, 31.46], [-0.0, 4.98, 49.03], [1.61, 0.88, 48.62], [-0.05, 3.14, 48.62], [2.74, 3.46, 48.62], [1.43, 2.49, 47.77], [-1.44, 2.49, 47.27], [2.73, 1.66, 46.39], [0.06, 1.79, 46.39], [1.5, 4.04, 46.39], [-0.0, 4.98, 45.44], [1.43, 2.49, 44.9], [-1.25, 5.83, 43.97], [1.36, 5.64, 43.97], [-0.11, 3.47, 43.97], [2.87, 4.98, 43.12], [-0.0, 4.98, 42.55], [-0.19, 6.62, 41.7], [1.51, 4.32, 41.7], [-1.33, 4.0, 41.7], [1.43, 2.49, 40.78], [-1.44, 2.49, 40.29], [0.18, 3.34, 39.37], [2.79, 3.15, 39.37], [1.32, 0.99, 39.37], [-0.0, 4.98, 38.52], [1.43, 2.49, 37.95], [1.25, 4.13, 37.1], [-1.36, 4.32, 37.1], [0.11, 6.49, 37.1], [2.87, 4.96, 36.2], [-0.0, 4.98, 35.74], [1.61, 0.85, 34.73], [-0.05, 3.35, 34.54], [2.78, 3.45, 34.68], [1.48, 2.45, 33.78], [-1.4, 2.44, 33.3], [2.69, 1.64, 32.49], [0.06, 1.7, 32.56], [1.59, 4.04, 32.35], [0.0, 4.98, 33.03]], "relaxed_positions_A": [[0.0, 7.45, 6.97], [2.04, 6.27, 8.48], [4.3, 2.35, 8.48], [-2.03, 6.27, 8.48], [-0.0, 2.48, 8.0], [0.0, 0.14, 9.18], [-2.02, 3.65, 9.18], [0.01, 7.45, 9.82], [2.02, 3.65, 9.18], [4.31, 7.45, 11.88], [6.46, 3.73, 11.88], [4.3, 0.0, 12.31], [2.16, 3.73, 11.88], [2.15, 1.24, 12.84], [0.0, 4.97, 12.84], [6.46, 1.24, 12.84], [4.3, 4.97, 12.84], [2.15, 1.24, 15.47], [0.0, 4.97, 15.47], [6.46, 1.24, 15.47], [4.3, 4.97, 15.47], [4.3, 2.49, 16.35], [2.15, 6.21, 16.35], [0.0, 2.49, 16.35], [-2.15, 6.21, 16.35], [4.3, 2.49, 18.99], [2.15, 6.21, 18.99], [0.0, 2.49, 18.99], [-2.15, 6.21, 18.99], [-2.15, 3.73, 19.87], [4.3, 7.46, 19.87], [2.15, 3.73, 19.87], [0.0, 7.46, 19.87], [-2.15, 3.73, 22.5], [4.3, 7.46, 22.5], [2.15, 3.73, 22.5], [0.0, 7.46, 22.5], [0.0, 4.97, 23.38], [2.15, 1.24, 23.38], [4.3, 4.97, 23.38], [6.46, 1.24, 23.38], [-0.01, 4.98, 26.05], [2.1, 1.26, 26.01], [4.32, 5.01, 26.01], [6.48, 1.2, 26.01], [2.16, 6.18, 26.97], [4.31, 2.49, 26.72], [-2.15, 6.25, 26.97], [-0.04, 2.49, 26.97], [2.47, 6.27, 29.59], [4.3, 2.5, 29.42], [-2.41, 6.49, 29.6], [-0.11, 2.18, 29.59], [-1.99, 3.96, 30.15], [0.09, 7.21, 30.14], [1.89, 3.77, 30.15], [4.3, 2.49, 48.97], [1.61, 5.85, 48.56], [4.25, 0.66, 48.56], [7.04, 0.97, 48.56], [5.74, 0.01, 47.71], [2.87, 0.01, 47.21], [2.73, 6.63, 46.33], [0.06, 6.76, 46.33], [5.81, 1.55, 46.33], [4.3, 2.49, 45.38], [5.74, 0.01, 44.83], [3.05, 3.34, 43.91], [5.66, 3.15, 43.91], [4.19, 0.99, 43.91], [-1.44, 2.49, 43.06], [4.3, 2.49, 42.49], [4.12, 4.13, 41.64], [5.81, 1.84, 41.64], [2.98, 1.52, 41.64], [5.74, 0.01, 40.72], [2.87, 0.01, 40.23], [4.49, 0.86, 39.31], [7.1, 0.67, 39.31], [1.32, 5.96, 39.31], [4.3, 2.49, 38.46], [5.74, 0.01, 37.89], [5.55, 1.65, 37.04], [2.94, 1.84, 37.04], [4.41, 4.0, 37.04], [7.16, 2.51, 36.09], [4.3, 2.5, 35.62], [1.45, 5.76, 34.55], [4.23, 0.7, 34.7], [7.1, 0.98, 34.71], [5.73, 0.11, 33.75], [-1.52, 7.43, 33.28], [2.82, 6.71, 32.54], [0.03, 6.8, 32.37], [5.79, 1.59, 32.52], [4.31, 2.49, 31.69], [-0.0, 0.01, 48.97], [5.92, 3.37, 48.56], [4.25, 5.63, 48.56], [-1.56, 5.94, 48.56], [-2.87, 4.98, 47.71], [2.87, 4.98, 47.21], [-1.57, 4.15, 46.33], [4.37, 4.27, 46.33], [-2.8, 6.52, 46.33], [-0.0, 0.01, 45.38], [-2.87, 4.98, 44.83], [7.36, 0.86, 43.91], [1.36, 0.67, 43.91], [4.19, 5.96, 43.91], [2.87, 0.01, 43.06], [-0.0, 0.01, 42.49], [-0.19, 1.65, 41.64], [-2.8, 6.81, 41.64], [2.98, 6.49, 41.64], [-2.87, 4.98, 40.72], [2.87, 4.98, 40.23], [4.49, 5.83, 39.31], [-1.51, 5.64, 39.31], [5.63, 3.47, 39.31], [-0.0, 0.01, 38.46], [-2.87, 4.98, 37.89], [-3.06, 6.62, 37.04], [2.94, 6.81, 37.04], [0.11, 1.52, 37.04], [2.89, 0.02, 36.09], [-0.0, 0.01, 35.63], [5.9, 3.33, 34.7], [4.21, 5.67, 34.71], [-1.41, 5.85, 34.55], [5.66, 4.93, 33.75], [2.88, 5.07, 33.28], [-1.59, 4.1, 32.37], [4.34, 4.24, 32.52], [-2.91, 6.56, 32.55], [-0.0, 0.01, 31.4], [-0.0, 4.98, 48.97], [1.61, 0.88, 48.56], [-0.05, 3.14, 48.56], [2.74, 3.46, 48.56], [1.43, 2.49, 47.71], [-1.44, 2.49, 47.21], [2.73, 1.66, 46.33], [0.06, 1.79, 46.33], [1.5, 4.04, 46.33], [-0.0, 4.98, 45.38], [1.43, 2.49, 44.83], [-1.25, 5.83, 43.91], [1.36, 5.64, 43.91], [-0.11, 3.47, 43.91], [2.87, 4.98, 43.06], [-0.0, 4.98, 42.49], [-0.19, 6.62, 41.64], [1.51, 4.32, 41.64], [-1.33, 4.0, 41.64], [1.43, 2.49, 40.72], [-1.44, 2.49, 40.23], [0.18, 3.34, 39.31], [2.79, 3.15, 39.31], [1.32, 0.99, 39.31], [-0.0, 4.98, 38.46], [1.43, 2.49, 37.89], [1.25, 4.13, 37.04], [-1.36, 4.32, 37.04], [0.11, 6.49, 37.04], [2.86, 4.96, 36.09], [-0.0, 4.98, 35.74], [1.59, 0.83, 34.71], [-0.05, 3.33, 34.55], [2.78, 3.46, 34.7], [1.52, 2.45, 33.75], [-1.37, 2.44, 33.28], [2.78, 1.66, 32.52], [0.08, 1.67, 32.55], [1.56, 4.04, 32.37], [-0.0, 4.98, 33.19]], "largest_force_eV_per_A": 0.079}, "notes_on_the_results": {"warnings": ["InAs's bare levels, and so the dipole, are those of its partly filled plane, and may be far from a real surface's. So may the line-up, where the crystals hardly bond.", "r²SCAN all but closes InAs's gap, so its edges are less sure.", "The slab of NiTiO₃ carries a field, by which its levels are put 0.14 eV lower at the interface than in its middle. The values are less sure for that.", "The joined cell has rearranged, moving an atom of Ni in NiTiO₃ by 1.7 Å, and another search could end elsewhere."]}, "run_times": ["structure search with the learned potential PET-MAD and D3 (176 atoms): 257 s on 16 vCPUs (Intel Xeon).", "r²SCAN+rVV10 potentials and edges of a bulk crystal in our DFT code, 2 runs (2 to 20 atoms): 4 to 50 s each on 16 vCPUs (AMD EPYC, Intel Xeon).", "HSE06 band edges of a bulk crystal in our DFT code (2 atoms): 6 s on 16 vCPUs (AMD EPYC).", "HSE06 band edges of a bulk crystal in our DFT code (20 atoms): 26 s on 60 vCPUs (Intel Xeon).", "r²SCAN+rVV10 relaxation of a slab in our DFT code, 5 runs (56 to 176 atoms): 51 to 2,409 s each on 16 vCPUs (AMD EPYC, Intel Xeon).", "r²SCAN+rVV10 single point of a slab in our DFT code, 2 runs (176 atoms): 553 to 999 s each on 60 vCPUs (Intel Xeon).", "r²SCAN+rVV10 single point of a slab in our DFT code, 3 runs (56 to 120 atoms): 93 to 372 s each on 16 vCPUs (AMD EPYC, Intel Xeon)."]}